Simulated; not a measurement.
{"formula": "Rh3Al16", "space_group": "Ccce", "property": "orbital make-up of the electronic states", "method": {"name": "r²SCAN, with Löwdin's projections of the states", "program": "our DFT code", "known_error": "In our tests on 61 crystals, our DFT code and VASP agreed within 0.05 eV on a centre and 1 point on a share nine times in ten, but another choice of orbitals often changes a share by 10 to 60% of itself, and typically moves a centre by 0.1 eV, or by 0.3 for an early metal's d and 0.7 for a metal's p."}, "notes": ["Our DFT code projects the states on free atoms' orbitals, made orthogonal by Löwdin's method, and our own script averages over energy, so counts and shares are approximate.", "A shell's centre is the mean energy of the middle 80% of its filled states, over all its element's atoms, and its marks are the means around their 10% and 90% points. Its count includes its share of the bonds, so a formally empty shell has one too.", "Energies are from the Fermi level, and states are counted down to −12 eV, or −17 for Al 3p. A shell may have gaps between its marks, so its centre is a mean and needn't be a level. Weight in a distant band can pull a mark far out, and the centre too.", "Densities of states are of both spins, and are converged to about 5%, except beside narrow peaks and in dips. Those at the Fermi level are averaged over about 0.1 eV, so beside a steep edge they take in its tail.", "The rest of the states lies in shells that aren't named, such as most elements' outer s, or in no orbital, as between the atoms. Most metals' empty p shells aren't projected on, so their neighbours' counts and shares take in part of that weight."], "structure": {"origin_choice": 2, "cell": {"a": 6.375, "b": 30.791, "c": 6.365}, "sites": [["Rh", "4a", 0, 0.25, 0.25], ["Rh", "8f", 0, 0.0917, 0.25], ["Al", "8f", 0, 0.0115, 0.25], ["Al", "8f", 0, 0.1714, 0.25], ["Al", "16i", 0.1522, 0.1275, 0.5977], ["Al", "16i", 0.1543, 0.2169, 0.5959], ["Al", "16i", 0.1534, 0.0619, 0.9038]], "relaxed_in": "r²SCAN", "starting_structure": "a guess, made by putting other elements into another crystal's structure, and relaxing or resizing it with learned potentials"}, "values": {"filled_shells": {"Rh 4d": {"electrons_per_atom": 8.5, "centre_eV": -3.85, "lower_mark_eV": -5.6, "upper_mark_eV": -2.0}, "Al 3p": {"electrons_per_atom": 2.1, "centre_eV": -4.01, "lower_mark_eV": -8.2, "upper_mark_eV": -1.0}}, "states_at_the_fermi_level_per_eV_per_atom": 0.2, "mean_states_per_eV_per_atom_in_ranges_from_the_fermi_level": {"−1.5 to 0 eV": 0.3, "−0.3 to 0 eV": 0.2, "0 to 0.3 eV": 0.24, "0 to 1.5 eV": 0.29}, "shares_at_the_fermi_level_percent": {"Al 3p": 61, "Rh 4d": 11, "the rest": 28}, "states_at_the_fermi_level_per_eV_per_atom_of_its_element": {"Rh 4d": 0.14, "Al 3p": 0.15}}, "ground_state": {"method": "r²SCAN", "program": "our DFT code", "energy_above_hull_meV_per_atom": 3, "magnetic_order": "none"}, "notes_on_the_results": {"notes": ["Within 1.5 eV of the Fermi level the density of states, per eV and atom and averaged over about 0.1 eV, is highest (0.45) at +1.45 eV. Within 1.5 eV of the Fermi level it is lowest (0.19) at −0.10 eV."]}, "run_times": {"this_property": ["Our DFT code, r²SCAN single point with density of states (38 atoms, 6×6×6 k-mesh, 11×11×11 k-mesh for the density of states): 2.8 min on 16 vCPUs (AMD EPYC)."]}}